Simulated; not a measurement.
{"material": "F-43m NiMnSb(110) on F-43m TiCoSb(110)", "family": "metals on semiconductors and insulators", "design": {"substrate": "TiCoSb", "film": "NiMnSb", "fit": 1}, "method": "One abrupt interface between two stoichiometric slabs in vacuum, at 0 K, with the film strained to the substrate. Indices are on the axes of each space group's standard setting. Each crystal was relaxed beforehand in r²SCAN+rVV10 in VASP. The learned potential PET-MAD ranked its faces and endings, and with D3 chose the arrangement, and but for magnetic metals and some other magnets set the film's thinning and inner displacements and each slab's far face, which DFT holds as they are. r²SCAN+rVV10 in our DFT code (PAW, 480 eV, dipole correction) relaxed up to 6 Å on each side of the interface, and the same atoms of each slab alone, for up to three pairs of endings. The values are those of the pair with the highest work of separation less the cost of its two cuts, which is the potential's less what the bare slabs gain in DFT. Band edges are those of the unstrained bulk crystals in HSE06, plus any spin–orbit shift from r²SCAN in VASP, lined up by the atoms' potentials in each slab's middle, and followed to the interface along any field there.", "check_against_measurements": {"summary": "The barriers were compared with published measurements on 249 pairs, whatever face was measured and with a pair's two barriers related by its measured gap, and were 0.45 eV off for electrons and 0.53 for holes (root mean square), with the largest misses on wide gaps. Their differences between two substrates under one metal beat predicting none, though for electrons only narrowly without the gaps of over 5 eV, but those between two metals on one substrate didn't: they were 0.44 eV off against 0.38, though 70% of those measured at 0.2 eV or more had the right sign. The works were compared with those of 62 pairs, mostly from liquid drops on ceramics or glass and then raised by 28% (the median by which the solid metals' calculated surface energies exceed their liquids' measured surface tensions), and were 0.76 J/m² too high on average, most of all on nitrides, SiC and diamond, and their differences were worse than predicting none (1.04 against 0.54 J/m²). The dipole is unchecked. Where two metals' barriers were calculated to differ by 0.65 eV or more, the measured difference was typically a third of that, so a ranking of metals is the calculation's, and may not hold in real contacts. The 25 electron barriers that were calculated at 0.6 eV or less, with 1.5 eV or more for holes, were 0.5 eV too low on average. About a fifth of the library was added after this comparison: most of its magnets, ordered alloys and semimetals, every crystal of over 24 atoms, and those with Pr, Nd or a noble gas. Eleven electron barriers with those metals, seven of them Cr's, were then 0.77 eV off, or 0.43 without Cr on BN, which was 2.2 eV too low. Three more were stopped unfinished.", "properties": {"electron barrier": {"bar": "missed, with an error in a change of substrate of 0.63 eV, against a bar of 0.40 and 1.31 for predicting no change", "least_change_taken_as_resolved": "0.65 eV"}, "hole barrier": {"bar": "missed, with an error in a change of substrate of 0.80 eV, against a bar of 0.40 and 1.71 for predicting no change", "least_change_taken_as_resolved": "0.8 eV"}}, "failed": {"a barrier's change between two metals on one substrate": "an error of 0.44 eV, against a bar of 0.40 and 0.38 for predicting no change", "work of separation": "an error in a change of 1.04 J/m², against a bar of 0.45 and 0.54 for predicting no change"}}, "known_limit": "Against measurements of liquid metals on crystals with a gap, this method's works of separation did worse than predicting no change. They are those of ideal, clean faces, and can be many times the measured ones, above all on diamond, SiC and nitrides. Our DFT code often warns that a k-mesh, which is shifted off Γ, lacks the crystal's symmetry. For 107 bulk crystals with that warning, the HSE06 gaps were within 0.1 eV of VASP's. Its effect on the slabs is untested.", "warnings": ["r²SCAN often makes a magnetic metal's moments too large, as it may NiMnSb's.", "Nothing tests how far the two crystals would react in time, or whether this interface could be grown. Other faces, endings or oxygen contents can give very different values."], "caution": "Some of these results are doubtful; see the notes after them.", "substrate": {"formula": "TiCoSb", "space_group": "F-43m", "lattice_lengths_A": [5.84, 5.84, 5.84], "face": "(110)", "cells_in_the_ending": 1, "outer_planes_before_relaxing": "TiCoSb, TiCoSb at 2.1 Å", "on_the_relaxed_bare_face": "each element's outermost atom lies at a depth of 0.0 Å for Sb, 0.4 Å for Ti and 0.4 Å for Co", "hse06_gap_eV": 1.4, "r2scan_rvv10_gap_without_spin_orbit_coupling_eV": 1.21, "spin_orbit_coupling_included": true, "bare_ionisation_energy_eV": 4.84, "bare_electron_affinity_eV": 3.44}, "film": {"formula": "NiMnSb", "space_group": "F-43m", "lattice_lengths_A": [5.867, 5.867, 5.867], "face": "(110)", "cells_in_the_ending": 1, "outer_planes_before_relaxing": "NiMnSb, NiMnSb at 2.1 Å", "on_the_relaxed_bare_face": "each element's outermost atom lies at a depth of 0.0 Å for Sb, 0.1 Å for Mn and 0.2 Å for Ni", "note": "The lattice lengths are the unstrained crystal's, and the bare levels the strained film's.", "bare_work_function_eV": 4.54}, "fit": "1 cell of NiMnSb(110) on 1 of TiCoSb(110), with [1-10] along [1-10], in 24.1 Å² and 51 atoms; the film is strained by −0.5% and −0.5% in the plane and +0.5% along its normal", "values": {"electron_barrier_eV": 0.65, "hole_barrier_eV": 0.75, "work_of_separation_J_per_m2": 3.58, "shortest_distance_across_A": 2.53, "interface_dipole_eV": 0.46}, "standard_errors": {}, "definitions": {"electron_barrier_eV": "The substrate's conduction edge less the Fermi level.", "hole_barrier_eV": "The Fermi level less the substrate's valence edge.", "work_of_separation_J_per_m2": "The energy to part the interface into two relaxed slabs, with the film still strained.", "shortest_distance_across_A": "The shortest distance between an atom of the substrate and one of the film.", "interface_dipole_eV": "How far joining raises the film's levels against the substrate's, from where a common vacuum level puts them."}, "search": ["the learned potential PET-MAD, with D3's dispersion, relaxed 32 placings, and has a work of separation of 4.01 J/m² for this one", "TiCoSb ends, before relaxing and in one cell of its face, in TiCoSb, TiCoSb at 2.1 Å", "NiMnSb ends, before relaxing and in one cell of its face, in NiMnSb, NiMnSb at 2.1 Å", "the potential has no spin, and was given Ti in place of Mn", "in the search, magnetic NiMnSb kept its bulk's structure throughout"], "other_endings": [], "bonding": "shortest distance across 2.53 Å (Ni–Sb, the film's atom first); contacts within 1.17 times their covalent radii and 0.7 Å of both atoms' shortest: Ni–Sb 4.1 per nm² at 2.53 Å, Sb–Co 4.1 per nm² at 2.54 Å, Ni–Ti 4.1 per nm² at 2.54 Å, Mn–Co 4.1 per nm² at 2.56 Å, Mn–Sb 8.3 per nm² at 2.91 Å, Sb–Ti 8.3 per nm² at 2.94 Å", "magnetism": ["bulk NiMnSb is ferromagnetic, with 3.9 µB on Mn and 4.0 µB for each formula unit, which came lowest from 9 collinear starts in VASP's r²SCAN before it was relaxed, by 77 meV for each magnetic atom; longer and non-collinear orders weren't tried, and the real crystal's may differ", "in our DFT code's spheres, which differ from VASP's, its magnetic atoms nearest the interface have 3.9 µB on Mn, against 4.0 µB on Mn at the bare face; inside the slab they have 3.8 µB on Mn", "with spins started as in the bulk, the joined cell has 24.4 µB, and its parts 24.7"], "moments_of_the_structures_atoms_bohr_magnetons": [-0.27, 0.52, 0.01, -0.11, 0.06, 0.0, -0.01, 0.0, 0.0, -0.01, 0.0, -0.0, 0.0, 0.0, 0.0, -0.0, 0.0, -0.0, -0.0, 0.0, -0.0, 0.0, 0.0, -0.0, 0.0, -0.0, -0.0, 0.01, -0.02, -0.0, -0.06, 0.0, -0.01, 4.02, 0.13, -0.11, 3.87, 0.18, -0.04, 3.85, 0.2, -0.06, 3.85, 0.18, -0.06, 3.84, 0.22, -0.05, 3.88, 0.15, -0.04], "structure": {"cell_A": [[4.129, 0.0, 0.0], [0.0, 5.84, 0.0], [0.0, 0.0, 48.0]], "symbols": "Ti Co Sb Ti Co Sb Ti Co Sb Ti Co Sb Ti Co Sb Ti Co Sb Ti Co Sb Ti Co Sb Ti Co Sb Ti Co Sb Ti Co Sb Mn Ni Sb Mn Ni Sb Mn Ni Sb Mn Ni Sb Mn Ni Sb Mn Ni Sb", "substrate_atoms": 33, "positions_from_the_learned_potential_A": [[4.13, 5.75, 7.7], [2.06, 4.3, 7.73], [4.13, 2.81, 7.39], [2.07, 2.92, 9.54], [4.13, 1.41, 9.61], [2.06, 5.84, 9.66], [0.0, 5.83, 11.69], [2.06, 4.37, 11.7], [4.13, 2.91, 11.65], [2.06, 2.92, 13.73], [0.0, 1.46, 13.73], [2.06, 0.0, 13.73], [0.0, 0.0, 15.79], [2.06, 4.38, 15.79], [0.0, 2.92, 15.79], [2.06, 2.92, 17.86], [0.0, 1.46, 17.86], [2.06, 0.0, 17.86], [0.0, 0.0, 19.92], [2.06, 4.38, 19.92], [0.0, 2.92, 19.92], [2.06, 2.92, 21.99], [0.0, 1.46, 21.99], [2.06, 0.0, 21.99], [0.0, 0.01, 24.03], [2.06, 4.38, 24.05], [4.13, 2.93, 24.03], [2.07, 2.94, 26.07], [4.13, 1.47, 26.11], [2.06, 0.02, 26.07], [0.0, 0.02, 28.09], [2.06, 4.43, 28.18], [4.13, 2.97, 28.12], [0.0, 0.09, 40.61], [2.06, 4.47, 40.61], [0.0, 3.01, 40.61], [2.06, 3.01, 38.53], [0.0, 1.55, 38.53], [2.06, 0.09, 38.53], [0.0, 0.09, 36.44], [2.06, 4.47, 36.44], [0.0, 3.01, 36.44], [2.06, 3.01, 34.36], [0.0, 1.55, 34.36], [2.06, 0.09, 34.36], [0.0, 0.09, 32.27], [2.06, 4.47, 32.27], [0.0, 3.01, 32.27], [2.06, 3.01, 30.19], [0.0, 1.55, 30.19], [2.06, 0.09, 30.19]], "relaxed_positions_A": [[4.13, 5.75, 7.7], [2.06, 4.3, 7.73], [4.13, 2.81, 7.39], [2.07, 2.92, 9.54], [4.13, 1.41, 9.61], [2.06, 5.84, 9.66], [0.0, 5.83, 11.69], [2.06, 4.37, 11.7], [4.13, 2.91, 11.65], [2.06, 2.92, 13.73], [0.0, 1.46, 13.73], [2.06, 0.0, 13.73], [0.0, 0.0, 15.79], [2.06, 4.38, 15.79], [0.0, 2.92, 15.79], [2.06, 2.92, 17.86], [0.0, 1.46, 17.86], [2.06, 0.0, 17.86], [0.0, 0.0, 19.92], [2.06, 4.38, 19.92], [0.0, 2.92, 19.92], [2.06, 2.92, 21.99], [0.0, 1.46, 21.99], [2.06, 0.0, 21.99], [-0.0, 0.02, 24.03], [2.06, 4.4, 24.04], [4.13, 2.94, 24.04], [2.06, 2.96, 26.1], [4.13, 1.5, 26.11], [2.06, 0.05, 26.07], [-0.0, 0.03, 28.12], [2.06, 4.46, 28.12], [4.13, 2.98, 28.16], [-0.0, 0.07, 40.63], [2.06, 4.45, 40.63], [-0.0, 2.99, 40.63], [2.06, 2.99, 38.55], [-0.0, 1.53, 38.55], [2.06, 0.07, 38.55], [-0.0, 0.07, 36.46], [2.06, 4.45, 36.46], [-0.0, 2.99, 36.46], [2.06, 3.0, 34.38], [-0.0, 1.54, 34.38], [2.06, 0.07, 34.38], [-0.0, 0.06, 32.3], [2.06, 4.45, 32.31], [-0.0, 2.97, 32.29], [2.06, 2.98, 30.21], [-0.0, 1.49, 30.2], [2.06, 0.05, 30.22]], "largest_force_eV_per_A": 0.046}, "notes_on_the_results": {"warnings": ["Alone, the slab of TiCoSb has states deep in its gap, as a face that isn't fully reconstructed does. Its bare levels, the dipole and the work may therefore be far from a real surface's, and so may the line-up where the crystals hardly bond."]}, "run_times": ["structure search with the learned potential PET-MAD and D3 (51 atoms): 140 s on 16 vCPUs (AMD EPYC).", "r²SCAN+rVV10 potentials and edges of a bulk crystal in our DFT code (3 atoms): 10 s on 16 vCPUs (Intel Xeon).", "HSE06 band edges of a bulk crystal in our DFT code (3 atoms): 9 s on 16 vCPUs (AMD EPYC).", "r²SCAN+rVV10 relaxation of a slab in our DFT code, 3 runs (18 to 51 atoms): 38 to 552 s each on 16 vCPUs (AMD EPYC).", "r²SCAN+rVV10 single point of a slab in our DFT code, 3 runs (18 to 51 atoms): 31 to 610 s each on 16 vCPUs (AMD EPYC)."]}